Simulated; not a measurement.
{"reaction": "Ru(CO)4 + CH4 → RuH(CH3)(CO)4", "what": "Oxidative addition in the gas: the metal inserts into the C–H bond of CH4.", "about": "One reaction of two uncharged molecules in the gas. The first is a precursor for atomic layer or chemical vapour deposition, a fragment of one or the product of its earlier exchanges, and the other a co-reactant, etchant, by-product or radical that it may meet. Such reactions run where doses overlap, and are only analogues of those on a surface. The reaction was listed by rule, so the same pair may react faster in another way, and its molecules may never have been made. Each is taken as a monomer, though some, such as BH3 and many of Al's, dimerise. Formulas show which atoms are joined, and no multiple bonds.", "method": {"program": "PySCF 2.15.1, in Gaussian basis sets with density fitting. Elements beyond Kr have scalar-relativistic core potentials, and lighter ones no relativity.", "search": "The learned potential OrbMol-v2 searched each molecule's shapes, conformers and spins. It sought the path from random guesses with the bonds half made, and by drawing the free molecules together, and followed each saddle down on both sides. Isomers of one complex are taken to interconvert freely.", "structures": "The lowest few forms of each molecule and the lowest path's saddles were relaxed in ωB97X-D3(BJ), in def2-TZVP with def2-SVP on C and H. So were that path's intermediates, and the reactants' complex and the deepest one where the potential binds them by over 34 kJ/mol, in one whole spin. That functional also gave the harmonic vibrations (by finite differences), the dipoles, the Mayer bond orders and the Hirshfeld charges, whose free atoms are spherical, spin-restricted Hartree–Fock ones.", "energies": "Single points on those structures in def2-TZVPD, with no counterpoise correction. ωB97M-V is the main method, and each molecule has the spin that is lowest in it. Open shells are unrestricted, and so is a singlet saddle, pair's complex or molecule with a partly filled d shell, where ωB97X-D3(BJ) finds that lower. Those states were tested for stability only in that functional, from which the others start. The d⁰ molecules of Cr, Ru and Os were tested too, unless a doubt says otherwise, but are taken as open shells only where all four functionals prefer that by 8 kJ/mol or more, since exact exchange favours it. Other singlet molecules are restricted and untested. r²SCAN has no exact exchange, and usually puts barriers too low. Spin–orbit coupling is left out, but for the levels of free O, OH and halogen atoms, which are from separate first-order PBE0 runs in our DFT code.", "CCSD(T)": "On restricted Hartree–Fock orbitals with a frozen core, in def2-TZVPP, plus MP2's change on going to def2-QZVPP. It isn't extrapolated to a complete basis. Transition metals' outer s and p shells, and the d shells of Ga to Br and In to I, are correlated in these valence bases with no counterpoise correction, which overbinds their saddles and complexes (by up to 26 kJ/mol, or 39%, in a few tests in MP2).", "thermal_terms": "Ideal gases at 1 bar, of rigid rotors with unscaled harmonic vibrations, each in one conformer. The entropy of modes under about 100 cm⁻¹ is damped by Grimme's formula. All the methods share these terms.", "rates": "Transition-state theory from the free reactants over each saddle, with Eckart's tunnelling. That is in series with their meeting, as hard spheres 5 Å across, and with the products' parting, by detailed balance with such a meeting (or for a single product, with its falling apart at kT/h). They're forward rates, in the limit of high pressure, with any complex in a steady state. An error of 10 kJ/mol changes one eightfold at 300 °C. The shared entropies' error can be tenfold too, and isn't in the spread."}, "known_errors": ["Against measurements on small molecules, ωB97M-V missed three of our five marks. Its reaction enthalpies are off by 7 kJ/mol on average (8%) in 27 cases with no transition metal, which passed, and by 20 (24%) in 14 with one, which missed. Its 16 rates of abstraction are off threefold on average, which passed. Its 12 other rates are off twentyfold, and their changes between like cases by 106%, which missed. The worst are its only two of transition metals: Ti(NMe2)4 with NH3 is ten million times too slow, for no known reason, and Fe(CO)4 with H2, which changes spin, 20,000 times too fast. Its 20 activation energies are off by 7 kJ/mol (42%), which missed. In that order CCSD(T), which lacks that Ti case, is off by 6%, 16%, elevenfold, eightfold and 21%. Four more cases have no calculated rate. Nearly all the rates are of silanes and germanes, and none is of Mo, W, Ru, Rh or Ir, nor of an exchange between centres, a silylation, an addition to an oxo or a transfer of O.", "In 47 random cases with a rate, most of them small, a separate search from other random starts gave one over ten times higher in 1 (2%), by 300,000 times, and over ten times lower in 2.", "DFT refines only the potential's lowest saddle for a stage, unless that fails. "], "molecules": {"Ru(CO)4": {"spin": "singlet", "charges_e": ["Ru +0.13"], "dipole_D": 1.3, "symmetry_number": 2}, "CH4": {"spin": "singlet", "reacting_bonds": ["C–H 1.10 Å, order 1.00"], "dipole_D": 0.0, "symmetry_number": 12}, "RuH(CH3)(CO)4": {"spin": "singlet", "reacting_bonds": ["Ru–C 2.18 Å, order 0.82", "Ru–H 1.63 Å, order 0.82"], "charges_e": ["Ru +0.24"], "dipole_D": 0.93, "symmetry_number": 1}}, "the_parted_bond_in_the_product": "C–H 2.63 Å, order 0.00", "reaction_enthalpy_at_298_K_kJ_mol": {"ωB97M-V": -36.5, "PW6B95-D3(BJ)": -5.9, "PBE0-D3(BJ)": -17.7, "r²SCAN-D4": -20.4, "CCSD(T)": -31.1, "range": "30.6 kJ/mol, 137% of their mean size", "signs": "agree"}, "of_which_zero_point_kJ_mol": 3.5, "reaction_entropy_at_298_K_J_mol_K": -140.7, "ωB97M-V_reaction_free_energy_at_1_bar_kJ_mol": {"100 °C": 16.2, "200 °C": 30.4, "300 °C": 44.4, "400 °C": 58.3}, "paths": [{"whole_spin": "singlet", "tries": 192, "path": "The lowest found. A lower one may exist.", "stages": [{"saddle_between": "the reactants' complex and the product, by descents in DFT", "imaginary_mode_cm-1": "1046i", "enthalpy_over_the_free_reactants_at_298_K_kJ_mol": {"ωB97M-V": 48.3, "PW6B95-D3(BJ)": 72.5, "PBE0-D3(BJ)": 56.8, "r²SCAN-D4": 53.6, "CCSD(T)": 51.6, "range": "24.2 kJ/mol, 43% of their mean size", "signs": "agree"}, "of_which_zero_point_kJ_mol": -1.6, "entropy_at_298_K_J_mol_K": -135.7, "parting": ["C–H 1.49 Å, order 0.35"], "forming": ["Ru–C 2.30 Å, order 0.59", "Ru–H 1.64 Å, order 0.64"], "charge_on_the_first_reactants_atoms_e": 0.07, "structure_Å": "Ru 0.00 0.00 0.00; C 0.73 -0.53 1.75; O 1.15 -0.85 2.77; C 1.63 -0.41 -0.97; O 2.59 -0.60 -1.56; C -0.88 -1.51 -0.80; O -1.41 -2.41 -1.28; C -1.69 0.63 0.73; O -2.67 1.04 1.13; C 0.62 2.22 -0.15; H -0.20 2.93 0.00; H -0.13 1.27 -1.03; H 1.27 2.24 0.73; H 1.21 2.55 -1.01"}]}], "rates": {"°C": [100, 200, 300, 400], "log10_rate_constant_cm3_per_molecule_and_s": {"ωB97M-V": [-20.0, -18.5, -17.5, -16.8], "PW6B95-D3(BJ)": [-23.4, -21.2, -19.7, -18.7], "PBE0-D3(BJ)": [-21.2, -19.5, -18.3, -17.5], "r²SCAN-D4": [-20.7, -19.1, -18.0, -17.2], "CCSD(T)": [-20.4, -18.9, -17.8, -17.0], "range": [3.4, 2.7, 2.2, 1.9]}, "ωB97M-V_log10_chance_per_collision": [-10.7, -9.3, -8.4, -7.7], "ωB97M-V_limited_at_300_°C_by": "a saddle", "ωB97M-V_tunnelling_factor_at_the_highest_saddle": [2.2, 1.6, 1.4, 1.3]}, "doubts": ["A single product has to lose its energy in collisions, so at a reactor's low pressure the rate can be far lower, or the product may fall apart in another way."], "run_times": ["search over shapes, conformers and spins, with the learned potential OrbMol-v2, 3 runs (5 to 14 atoms): 9 to 63 s each on 4 vCPUs (AMD EPYC, Intel Xeon).", "ωB97X-D3(BJ) relaxations and vibrations, and single points in four functionals, in PySCF, 2 runs (9 to 14 atoms): 677 to 1,595 s each on 8 vCPUs (AMD EPYC, Intel Xeon).", "ωB97X-D3(BJ) relaxations and vibrations, and single points in four functionals, in PySCF (5 atoms): 15 s on 4 vCPUs (AMD EPYC).", "search for a reaction's path, with the learned potential OrbMol-v2, 2 runs (14 atoms): 227 to 1,084 s each on 16 vCPUs (AMD EPYC, Intel Xeon).", "ωB97X-D3(BJ) saddle search and vibrations, and single points in four functionals, in PySCF (14 atoms): 2,324 s on 8 vCPUs (Intel Xeon).", "CCSD(T) in a triple-zeta basis, and MP2 in that and a quadruple-zeta one, in PySCF, 2 runs (14 atoms): 3,596 to 4,046 s each on 32 vCPUs (AMD EPYC).", "CCSD(T) in a triple-zeta basis, and MP2 in that and a quadruple-zeta one, in PySCF (9 atoms): 1,792 s on 16 vCPUs (AMD EPYC).", "CCSD(T) in a triple-zeta basis, and MP2 in that and a quadruple-zeta one, in PySCF (5 atoms): 7 s on 4 vCPUs (AMD EPYC)."]}